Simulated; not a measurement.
{"reaction": "SiH(CH3)2(OCH3) + CH3OH → SiH(CH3)(OCH3)2 + CH4", "what": "Protolysis in the gas: the CH3O of CH3OH takes the place of CH3 on Si, and that leaves with its H.", "about": "One reaction of two uncharged molecules in the gas. The first is a precursor for atomic layer or chemical vapour deposition, a fragment of one or the product of its earlier exchanges, and the other a co-reactant, etchant, by-product or radical that it may meet. Such reactions run where doses overlap, and are only analogues of those on a surface. The reaction was listed by rule, so the same pair may react faster in another way, and its molecules may never have been made. Each is taken as a monomer, though some, such as BH3 and many of Al's, dimerise. Formulas show which atoms are joined, and no multiple bonds.", "method": {"program": "PySCF 2.15.1, in Gaussian basis sets with density fitting. Elements beyond Kr have scalar-relativistic core potentials, and lighter ones no relativity.", "search": "The learned potential OrbMol-v2 searched each molecule's shapes, conformers and spins. It sought the path from random guesses with the bonds half made, and by drawing the free molecules together, and followed each saddle down on both sides. Isomers of one complex are taken to interconvert freely.", "structures": "The lowest few forms of each molecule and the lowest path's saddles were relaxed in ωB97X-D3(BJ), in def2-TZVP with def2-SVP on C and H. So were that path's intermediates, and the reactants' complex and the deepest one where the potential binds them by over 34 kJ/mol, in one whole spin. That functional also gave the harmonic vibrations (by finite differences), the dipoles, the Mayer bond orders and the Hirshfeld charges, whose free atoms are spherical, spin-restricted Hartree–Fock ones.", "energies": "Single points on those structures in def2-TZVPD, with no counterpoise correction. ωB97M-V is the main method, and each molecule has the spin that is lowest in it. Open shells are unrestricted, and so is a singlet saddle, pair's complex or molecule with a partly filled d shell, where ωB97X-D3(BJ) finds that lower. Those states were tested for stability only in that functional, from which the others start. The d⁰ molecules of Cr, Ru and Os were tested too, unless a doubt says otherwise, but are taken as open shells only where all four functionals prefer that by 8 kJ/mol or more, since exact exchange favours it. Other singlet molecules are restricted and untested. r²SCAN has no exact exchange, and usually puts barriers too low. Spin–orbit coupling is left out, but for the levels of free O, OH and halogen atoms, which are from separate first-order PBE0 runs in our DFT code.", "CCSD(T)": "On restricted Hartree–Fock orbitals with a frozen core, in def2-TZVPP, plus MP2's change on going to def2-QZVPP. It isn't extrapolated to a complete basis. Transition metals' outer s and p shells, and the d shells of Ga to Br and In to I, are correlated in these valence bases with no counterpoise correction, which overbinds their saddles and complexes (by up to 26 kJ/mol, or 39%, in a few tests in MP2).", "thermal_terms": "Ideal gases at 1 bar, of rigid rotors with unscaled harmonic vibrations, each in one conformer. The entropy of modes under about 100 cm⁻¹ is damped by Grimme's formula. All the methods share these terms.", "rates": "Transition-state theory from the free reactants over each saddle, with Eckart's tunnelling. That is in series with their meeting, as hard spheres 5 Å across, and with the products' parting, by detailed balance with such a meeting (or for a single product, with its falling apart at kT/h). They're forward rates, in the limit of high pressure, with any complex in a steady state. An error of 10 kJ/mol changes one eightfold at 300 °C. The shared entropies' error can be tenfold too, and isn't in the spread."}, "known_errors": ["Against measurements on small molecules, ωB97M-V missed three of our five marks. Its reaction enthalpies are off by 7 kJ/mol on average (8%) in 27 cases with no transition metal, which passed, and by 20 (24%) in 14 with one, which missed. Its 16 rates of abstraction are off threefold on average, which passed. Its 12 other rates are off twentyfold, and their changes between like cases by 106%, which missed. The worst are its only two of transition metals: Ti(NMe2)4 with NH3 is ten million times too slow, for no known reason, and Fe(CO)4 with H2, which changes spin, 20,000 times too fast. Its 20 activation energies are off by 7 kJ/mol (42%), which missed. In that order CCSD(T), which lacks that Ti case, is off by 6%, 16%, elevenfold, eightfold and 21%. Four more cases have no calculated rate. Nearly all the rates are of silanes and germanes, and none is of Mo, W, Ru, Rh or Ir, nor of an exchange between centres, a silylation, an addition to an oxo or a transfer of O.", "In 47 random cases with a rate, most of them small, a separate search from other random starts gave one over ten times higher in 1 (2%), by 300,000 times, and over ten times lower in 2.", "DFT refines only the potential's lowest saddle for a stage, unless that fails. "], "molecules": {"SiH(CH3)2(OCH3)": {"spin": "singlet", "reacting_bonds": ["Si–C 1.87 Å, order 1.11"], "charges_e": ["Si +0.41"], "dipole_D": 0.95, "symmetry_number": 1}, "CH3OH": {"spin": "singlet", "reacting_bonds": ["H–O 0.96 Å, order 0.98"], "dipole_D": 1.78, "symmetry_number": 1}, "SiH(CH3)(OCH3)2": {"spin": "singlet", "reacting_bonds": ["Si–O 1.65 Å, order 1.16"], "charges_e": ["Si +0.46"], "dipole_D": 0.99, "symmetry_number": 1}, "CH4": {"spin": "singlet", "reacting_bonds": ["H–C 1.10 Å, order 1.00"], "dipole_D": 0.0, "symmetry_number": 12}}, "reaction_enthalpy_at_298_K_kJ_mol": {"ωB97M-V": -115.8, "PW6B95-D3(BJ)": -116.6, "PBE0-D3(BJ)": -108.0, "r²SCAN-D4": -117.6, "CCSD(T)": -117.2, "range": "9.6 kJ/mol, 8% of their mean size", "signs": "agree"}, "of_which_zero_point_kJ_mol": -0.9, "reaction_entropy_at_298_K_J_mol_K": -25.5, "ωB97M-V_reaction_free_energy_at_1_bar_kJ_mol": {"100 °C": -105.8, "200 °C": -102.4, "300 °C": -98.9, "400 °C": -95.2}, "paths": [{"whole_spin": "singlet", "tries": 176, "path": "The lowest found. A lower one may exist.", "stages": [{"saddle_between": "the reactants' complex and the products' complex, by descents on the potential, whose saddle is like this one", "imaginary_mode_cm-1": "1023i", "enthalpy_over_the_free_reactants_at_298_K_kJ_mol": {"ωB97M-V": 149.9, "PW6B95-D3(BJ)": 151.9, "PBE0-D3(BJ)": 145.7, "r²SCAN-D4": 139.5, "CCSD(T)": 156.2, "range": "16.7 kJ/mol, 11% of their mean size", "signs": "agree"}, "of_which_zero_point_kJ_mol": -3.1, "entropy_at_298_K_J_mol_K": -178.3, "parting": ["Si–C 2.20 Å, order 0.70", "H–O 1.09 Å, order 0.59"], "forming": ["Si–O 1.85 Å, order 0.63", "H–C 1.54 Å, order 0.32"], "charge_on_the_first_reactants_atoms_e": -0.15, "structure_Å": "C 0.00 0.00 0.00; H -0.07 0.75 -0.80; H -0.58 -0.89 -0.31; H -0.48 0.41 0.91; O 1.35 -0.31 0.22; Si 1.78 -1.72 1.06; H 0.87 -2.66 0.34; C 1.99 -3.37 2.50; H 2.56 -3.96 1.76; H 1.05 -3.91 2.69; H 2.61 -3.42 3.42; C 3.63 -1.64 0.78; H 4.18 -1.61 1.73; H 3.96 -2.55 0.25; H 3.90 -0.77 0.17; C 1.81 0.27 3.14; H 2.88 0.16 3.37; H 1.68 1.01 2.34; H 1.26 0.58 4.04; O 1.26 -0.97 2.68; H 1.66 -1.95 2.97"}]}], "rates": {"°C": [100, 200, 300, 400], "log10_rate_constant_cm3_per_molecule_and_s": {"ωB97M-V": [-36.4, -31.9, -29.0, -26.8], "PW6B95-D3(BJ)": [-36.7, -32.2, -29.1, -27.0], "PBE0-D3(BJ)": [-35.8, -31.5, -28.6, -26.5], "r²SCAN-D4": [-35.0, -30.8, -28.0, -26.0], "CCSD(T)": [-37.3, -32.6, -29.5, -27.3], "range": [2.3, 1.8, 1.5, 1.3]}, "ωB97M-V_log10_chance_per_collision": [-27.1, -22.6, -19.7, -17.6], "ωB97M-V_limited_at_300_°C_by": "a saddle", "ωB97M-V_tunnelling_factor_at_the_highest_saddle": [2.1, 1.6, 1.3, 1.2]}, "run_times": ["search over shapes, conformers and spins, with the learned potential OrbMol-v2, 4 runs (5 to 16 atoms): 9 to 56 s each on 4 vCPUs (AMD EPYC, Intel Xeon).", "ωB97X-D3(BJ) relaxations and vibrations, and single points in four functionals, in PySCF, 2 runs (15 to 16 atoms): 354 to 612 s each on 8 vCPUs (AMD EPYC, Intel Xeon).", "ωB97X-D3(BJ) relaxations and vibrations, and single points in four functionals, in PySCF, 2 runs (5 to 6 atoms): 15 to 31 s each on 4 vCPUs (AMD EPYC).", "search for a reaction's path, with the learned potential OrbMol-v2, 2 runs (21 atoms): 461 to 841 s each on 16 vCPUs (AMD EPYC, Intel Xeon).", "ωB97X-D3(BJ) saddle search and vibrations, and single points in four functionals, in PySCF (21 atoms): 1,723 s on 8 vCPUs (AMD EPYC).", "CCSD(T) in a triple-zeta basis, and MP2 in that and a quadruple-zeta one, in PySCF (21 atoms): 2,854 s on 32 vCPUs (AMD EPYC).", "CCSD(T) in a triple-zeta basis, and MP2 in that and a quadruple-zeta one, in PySCF, 2 runs (15 to 16 atoms): 708 to 2,214 s each on 16 vCPUs (AMD EPYC).", "CCSD(T) in a triple-zeta basis, and MP2 in that and a quadruple-zeta one, in PySCF, 2 runs (5 to 6 atoms): 7 to 21 s each on 4 vCPUs (AMD EPYC)."]}